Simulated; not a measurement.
{"film": "amorphous In–Ga–Zn oxide (In:Ga:Zn = 1:4:1)", "defect": "an added N₂ molecule", "method": "Plane-wave PAW DFT in our DFT code, at the one k-point (¼, ¼, ¼) and at the film's own fixed lattice. r²SCAN found the structures, with the middle of a smooth cutoff at 330 eV in the searches and then at 540 eV. HSE06, DD-PBE0 and HISS are single points at those structures, at 510 eV. DD-PBE0 has 1/ε∞ = 0.294 of exact exchange, by the film's calculated ε∞, and HISS is a double range-separated hybrid. An even number of electrons was relaxed without spin, and then tested for a lower magnetic state in r²SCAN, but not in the hybrids. \"HSE06, relaxed\" is no single point, but has each structure converged again in HSE06. At each charge DFT relaxed starting structures about the site. Where a first round of those gave a form of the wanted sort, with an even number of electrons, a learned potential proposed more. The lowest form of that sort was taken, which needn't be the lowest in the cell. Where hops were searched, it then settled, step by step, into any lower minimum that it reaches with its charge kept, either over less than 0.2 eV or, if that minimum is no hop away, by a way no higher than its lowest hop. The film wasn't annealed about it. Only whole, neutral N₂ was searched. The first starts lay within about 3.5 Å of the chosen O, and were followed wherever they relaxed to. No dispersion correction was added, which would lower a molecule's energy in the film. Its turning and rattling are treated as harmonic vibrations, which is crude in a wide void. A hop moves the defect by over 1.5 Å, or changes which anions are bonded to each other. It keeps its charge all the way, and in r²SCAN has a barrier back of at least 0.15 eV. Ways on which the charge leaves for a band weren't aimed at, and don't count. A hop may only cross the void that it's in, and leaving that can take several times as much, so the lowest doesn't show how mobile it is. It starts beside its cell's widest void, so the barriers to leaving that are probably higher than those between narrower places. A hop's barrier is r²SCAN's highest saddle over the start, with no zero-point energy or correction for images. Where it has several, those within 0.1 eV of that one were tested too, and some lower ones, as where its prefactor is large. Its rate adds the waiting time over any of them that lengthens the wait by a quarter or more in some method. An untested one may still be the slowest. A rate is along that one way, and counts no time in any minimum but the start. A hop's end may fall further. A single hop may be undone, so these aren't the activation energies of diffusion. Rates are from harmonic transition-state theory with quantum modes and no thermal expansion, times Skodje and Truhlar's tunnelling factor for a parabolic barrier. A prefactor is one saddle's rate divided by exp(−barrier/kT), so it includes the zero-point energy, which the barrier leaves out. Every method's rate has r²SCAN's prefactor, in which any other mode within 15 cm⁻¹ of zero counts as 15. A hop is a site's lowest of its sort in r²SCAN, even where the defect would sooner ionise. A site has no value where none of that sort was converged, and may have none where its search suggests a lower one, so those that have one needn't be typical. Nor has it one in a method in which the hop is shallow, with a filled level at its start or a counted saddle over the conduction edge or within 0.3 eV of it. Of a site's hops that end with the same sort of bonds among anions, only the lowest counts, and none does where a lower way was left unjoined. Two sites that lead to one form and hop count once. Each quantity is over the sites that have it in all the methods shown, if there are at least four, and a method that lacks over a fifth of its sites isn't shown. Any groups are by the metals about the defect's anion at the start.", "film's_making": "The film is modelled by 8 cubic, periodic and stoichiometric cells of 174 atoms, with no surface and no hydrogen of their own. A learned potential cooled each from a melt, at 10 K/ps from 1,900 to 700 K, at no pressure. r²SCAN relaxed the cells to zero pressure, though a cube keeps a shear stress of about 1 GPa, and aged them: it put a vacancy (neutral, and +2) or a proton at each O, or a hydride beside each metal atom, relaxed, undid that and relaxed again, and kept any form that was over 0.04 eV lower with no O–O or metal–metal bond. A wider search can still find lower ones. A sputtered or ALD film isn't made so, and its structure may differ.", "known_errors": {"hops": "At 14 sites of seven such defects in two compositions, r²SCAN's search was repeated with about twice the starts and paths. Two, of F and Cl in an O's place, found lower starts and hadn't ended. Of the others' 14 lowest barriers, eight stayed within 0.05 eV, and six fell, by 3 to 23%, so a lower hop is often missed. Converged again in cells four times as large, in r²SCAN at the lower cutoff, 13 barriers moved by 0.06 eV (root mean square; 4% of their mean), and one of them by about 20%. Another, which moves 26 atoms, didn't converge there. At the same structures, 94 r²SCAN barriers, none of them O₂'s, differed in VASP by 0.05 eV (root mean square; 4% of their mean), and the oxide ion's by 9%. Against the RPA at the same structures, 131 barriers of F, Cl, N₂ and the oxide ion differed by 8% in r²SCAN, 4% in HSE06, 5% in DD-PBE0 and 14% in HISS (root mean squares, over their mean of 1.3 eV). These defects' prefactors weren't tested, and nor was the harmonic approximation."}, "lab_check": {"hops": "We know of no measured barrier or rate that is surely this defect's, so these values are unchecked."}, "density_g/cm³": 5.53, "sites": "8 in 8 cells, each an O that was chosen beside its cell's widest void", "sites_at_which_a_hop_was_found,_by_charge": {"0": 8}, "the barrier of the lowest hop found at charge 0 (N₂ moves to another place), in eV": {"sites": 6, "mean": {"r²SCAN": 1.89, "HSE06": 1.92, "DD-PBE0": 1.92, "HISS": 1.99, "HSE06, relaxed": 1.92}, "standard_deviation": {"r²SCAN": 0.72, "HSE06": 0.79, "DD-PBE0": 0.8, "HISS": 0.86, "HSE06, relaxed": 0.79}, "least": {"r²SCAN": 1.05, "HSE06": 1.04, "DD-PBE0": 1.05, "HISS": 1.08, "HSE06, relaxed": 1.03}, "most": {"r²SCAN": 3.11, "HSE06": 3.29, "DD-PBE0": 3.32, "HISS": 3.48, "HSE06, relaxed": 3.29}, "note": "Those that have it needn't be typical."}, "log10 of the rate per second of the lowest hop found at charge 0 (N₂ moves to another place), at 100 °C": {"sites": 6, "mean": {"r²SCAN": -13.0, "HSE06": -13.3, "DD-PBE0": -13.4, "HISS": -14.2, "HSE06, relaxed": -13.3}, "standard_deviation": {"r²SCAN": 10.2, "HSE06": 11.2, "DD-PBE0": 11.4, "HISS": 12.3, "HSE06, relaxed": 11.2}}, "log10 of the rate per second of the lowest hop found at charge 0 (N₂ moves to another place), at 250 °C": {"sites": 6, "mean": {"r²SCAN": -5.7, "HSE06": -5.9, "DD-PBE0": -5.9, "HISS": -6.5, "HSE06, relaxed": -5.9}, "standard_deviation": {"r²SCAN": 7.5, "HSE06": 8.1, "DD-PBE0": 8.3, "HISS": 8.9, "HSE06, relaxed": 8.2}}, "log10 of the rate per second of the lowest hop found at charge 0 (N₂ moves to another place), at 400 °C": {"sites": 6, "mean": {"r²SCAN": -1.6, "HSE06": -1.8, "DD-PBE0": -1.8, "HISS": -2.3, "HSE06, relaxed": -1.8}, "standard_deviation": {"r²SCAN": 5.9, "HSE06": 6.5, "DD-PBE0": 6.6, "HISS": 7.0, "HSE06, relaxed": 6.5}}}